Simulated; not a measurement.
{"material": "amorphous Si₅₉Ta₃₆Sr₅ oxynitride with 22% N", "family": "silicate, aluminate and oxynitride glasses", "design": {"Al": 0, "Mg": 0, "Sr": 5, "La": 0, "Y": 0, "Sc": 0, "Ta": 36, "Ti": 0, "nitrogen": 22}, "nominal_atomic_percent": {"Si": 20.21, "Ta": 12.33, "Sr": 1.71, "O": 51.28, "N": 14.46}, "method": "One small cell of this glass, which a learned potential quenched from the melt. r²SCAN in the DFT code relaxed the atoms without spin, in a cell whose volume the potential had set, and HSE06 was run on the result. A gap lies between a cell's highest filled and lowest empty levels at Γ, so tail and defect states count. The formation energy is from the elements' crystals and O₂ and N₂ molecules, with no correction. The quench is many orders of magnitude faster than any real melt's, and the glass has no hydrogen or pores, so a deposited film may be denser or lighter. This composition may crystallise, unmix or lose nitrogen when it is really melted.", "check_against_measurements": "None of these values has been checked against measurements.", "atoms_in_the_cell": {"N": 12, "O": 42, "Si": 17, "Sr": 1, "Ta": 10}, "shows_crystalline_order": false, "formation_energy_ev_per_atom": -2.458, "r2scan_gap_ev": 2.66, "hse06_gap_ev": 3.541, "relaxation": {"converged": true, "steps": 12, "energy_change_ev": -0.274, "largest_force_left_ev_per_angstrom": 0.03}, "structure_from_the_learned_potential": {"cubic_cell_side_angstrom": 10.634, "positions_angstrom": {"N": [[4.745, 3.439, 5.727], [7.869, 9.441, 0.437], [3.937, 9.648, 4.086], [8.374, 2.42, 3.973], [10.458, 5.59, 7.567], [1.842, 7.454, 3.386], [2.857, 4.064, 4.005], [4.486, 6.555, 4.778], [7.822, 5.279, 4.785], [8.575, 4.22, 2.204], [6.362, 1.234, 10.31], [0.149, 5.647, 4.964]], "O": [[3.111, 2.925, 1.317], [5.248, 1.648, 7.781], [3.691, 1.216, 9.765], [5.511, 7.832, 0.793], [6.164, 8.976, 5.55], [5.676, 4.169, 8.078], [1.124, 4.912, 2.383], [6.11, 3.813, 3.25], [8.968, 7.319, 9.229], [5.807, 6.931, 8.122], [1.969, 10.114, 8.684], [0.002, 1.429, 7.682], [4.773, 5.644, 10.126], [2.953, 7.319, 0.77], [6.315, 0.61, 4.386], [2.076, 6.796, 6.318], [8.58, 0.134, 5.694], [0.996, 1.421, 10.098], [3.864, 8.62, 6.71], [7.272, 5.142, 9.846], [4.557, 5.575, 2.075], [2.483, 1.367, 6.716], [1.496, 10.057, 2.795], [7.567, 9.327, 7.809], [10.014, 6.68, 2.579], [0.14, 8.688, 0.349], [9.635, 3.254, 9.347], [7.754, 6.917, 1.591], [9.136, 0.59, 9.722], [2.527, 9.991, 0.55], [10.083, 9.53, 7.648], [1.594, 9.894, 5.369], [2.431, 1.547, 4.062], [1.926, 4.135, 6.605], [9.731, 5.573, 0.199], [5.138, 9.881, 8.739], [7.174, 2.374, 6.3], [6.48, 9.065, 2.868], [8.435, 1.464, 1.407], [0.097, 2.325, 2.395], [8.849, 8.017, 5.849], [7.978, 5.512, 7.484]], "Si": [[8.713, 9.436, 6.658], [9.119, 2.549, 2.417], [4.43, 6.61, 0.808], [1.06, 5.525, 6.418], [8.99, 5.814, 1.626], [5.194, 0.826, 9.189], [2.448, 10.508, 4.028], [5.684, 9.73, 4.16], [10.261, 1.779, 9.238], [7.687, 4.033, 3.712], [5.793, 2.946, 6.989], [6.925, 8.329, 1.455], [7.774, 0.567, 0.203], [0.69, 6.149, 3.406], [5.971, 5.515, 8.947], [7.613, 1.352, 5.083], [2.323, 0.425, 10.009]], "Sr": [[5.53, 3.403, 0.744]], "Ta": [[1.685, 8.581, 1.548], [9.17, 5.189, 9.024], [4.612, 4.873, 3.973], [5.61, 8.652, 7.383], [1.187, 0.045, 7.106], [1.856, 3.164, 2.552], [9.001, 6.101, 5.963], [3.124, 7.793, 5.019], [9.33, 8.983, 9.74], [2.947, 2.9, 5.617]]}}, "structure_relaxed_by_dft": {"cubic_cell_side_angstrom": 10.634, "positions_angstrom": {"N": [[4.736, 3.494, 5.733], [7.83, 9.461, 0.419], [3.954, 9.628, 4.118], [8.378, 2.434, 3.983], [10.511, 5.608, 7.624], [1.873, 7.419, 3.386], [2.902, 4.037, 4.001], [4.564, 6.573, 4.744], [7.81, 5.323, 4.776], [8.615, 4.254, 2.252], [6.338, 1.254, 10.272], [0.132, 5.645, 4.988]], "O": [[3.025, 2.915, 1.293], [5.195, 1.66, 7.761], [3.666, 1.191, 9.759], [5.501, 7.836, 0.824], [6.205, 9.042, 5.609], [5.702, 4.162, 8.102], [1.107, 4.858, 2.44], [6.127, 3.823, 3.258], [8.941, 7.316, 9.256], [5.863, 6.923, 8.138], [1.996, 10.105, 8.612], [10.623, 1.437, 7.673], [4.782, 5.648, 10.125], [2.925, 7.299, 0.772], [6.313, 0.632, 4.369], [2.09, 6.816, 6.286], [8.553, 0.142, 5.736], [0.977, 1.362, 10.096], [3.893, 8.586, 6.72], [7.299, 5.135, 9.872], [4.543, 5.579, 2.059], [2.433, 1.378, 6.679], [1.555, 10.001, 2.759], [7.618, 9.314, 7.89], [10.074, 6.72, 2.548], [0.101, 8.7, 0.298], [9.68, 3.251, 9.341], [7.775, 6.937, 1.613], [9.1, 0.619, 9.718], [2.512, 9.916, 0.497], [10.093, 9.519, 7.622], [1.58, 9.918, 5.346], [2.433, 1.524, 4.018], [1.944, 4.172, 6.617], [9.757, 5.574, 0.213], [5.143, 9.881, 8.74], [7.141, 2.395, 6.293], [6.494, 9.06, 2.898], [8.341, 1.528, 1.4], [0.074, 2.288, 2.336], [8.824, 8.019, 5.873], [8.019, 5.428, 7.514]], "Si": [[8.692, 9.428, 6.674], [9.114, 2.559, 2.408], [4.422, 6.617, 0.794], [1.07, 5.557, 6.43], [9.019, 5.84, 1.63], [5.166, 0.829, 9.169], [2.465, 10.486, 4.021], [5.699, 9.739, 4.191], [10.255, 1.761, 9.233], [7.703, 4.05, 3.728], [5.771, 2.966, 6.992], [6.921, 8.329, 1.478], [7.75, 0.604, 0.187], [0.696, 6.141, 3.43], [6.016, 5.514, 8.963], [7.608, 1.362, 5.089], [2.299, 0.38, 9.982]], "Sr": [[5.522, 3.412, 0.772]], "Ta": [[1.631, 8.534, 1.515], [9.239, 5.175, 9.024], [4.633, 4.889, 3.938], [5.596, 8.647, 7.406], [1.162, 0.054, 7.081], [1.828, 3.116, 2.577], [8.979, 6.097, 5.975], [3.154, 7.753, 4.999], [9.248, 8.989, 9.689], [2.951, 2.935, 5.625]]}}, "run_times": ["a learned potential's quench at 7 K/ps in LAMMPS, 4 melts to a run, 4 runs (397 to 402 atoms): 2,907 to 3,449 s each on 4 vCPUs (AMD EPYC, Intel Xeon).", "a learned potential's quench of 6 small cells in LAMMPS (82 atoms): 190 s on 4 vCPUs (AMD EPYC).", "r²SCAN relaxation, 6 runs (81 to 82 atoms): 50 to 125 s each on 16 vCPUs (Intel Xeon).", "r²SCAN single point, 6 runs (81 to 82 atoms): 7 to 15 s each on 16 vCPUs (Intel Xeon).", "HSE06 single point, 6 runs (81 to 82 atoms): 20 to 38 s each on 16 vCPUs (Intel Xeon)."]}